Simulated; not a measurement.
{"formula": "AgBS2", "space_group": "R3c", "property": "band gap", "method": {"name": "HSE06, without phonons or spin–orbit coupling, but for the values that name the coupling", "program": "dft", "known_error": "In our tests on 80 compounds of Cu or Ag, HSE06 missed the measured gap by 0.35 eV on average, and was usually too narrow."}, "notes": ["HSE06's band edges were sought on its k-mesh, at points where the ground state's bands lie at or near their edges, and where its own levels pointed to a narrower gap. So a place that symmetry doesn't fix is usually taken from those bands, and is only rough.", "Coordinates of k are in the reciprocal axes of the conventional cell."], "caution": "The crystal's structure or ground state is in some doubt; see the notes after the results.", "structure": {"cell": {"a": 15.517, "c": 7.33}, "sites": [["Ag", "18b", 0.013, 0.4681, 0], ["B", "18b", 0.0213, 0.1209, 0.6266], ["S", "18b", 0.0434, 0.2463, 0.6418], ["S", "18b", 0.1311, 0.0232, 0.1218]], "relaxed_in": "r²SCAN", "starting_structure": "a guess, made by putting other elements into another crystal's structure, and relaxing or resizing it with learned potentials"}, "values": {"band_gap_eV": 3.03, "gap_type": "indirect", "valence_top_at": "Γ", "conduction_bottom_at": "near k = (0, 0.32, 0.26)", "least_direct_gap_eV": 3.08, "least_direct_gap_at": "near k = (0, 0.2, 0.19)", "band_gap_with_spin_orbit_eV": 3.0}, "ground_state": {"method": "r²SCAN", "program": "dft", "energy_above_hull_meV_per_atom": 0, "band_gap_eV": 2.32, "magnetic_order": "none"}, "notes_on_the_results": {"notes": ["At their nearest, the two edges' k-points lie 0.27 Å⁻¹ apart.", "The gap with spin–orbit coupling is HSE06's, less the 0.03 eV that the coupling takes from the gap in r²SCAN on this structure.", "The remaining notes are on the crystal's structure and ground state.", "Only estimates put some other structures of this formula higher, so one may still be lower. They rest partly on stored DFT results in the DFT code's r²SCAN+rVV10, shifted by a fit to the scale of the DFT code's r²SCAN, and partly on a structure that a learned potential relaxed, and DFT didn't."]}, "run_times": {"this_property": ["HSE06 single point with band energies (24 atoms, 28 k-points, bands at 2 k-points): 2.1 min on 16 vCPUs (AMD EPYC).", "r²SCAN+SOC single point with band energies (24 atoms, 28 k-points, with a search for the band edges over many further k-points): 10 min on 16 vCPUs (AMD EPYC).", "Together these used 3.3 vCPU-hours.", "Of these, the runs added for a study of the band edges with spin–orbit coupling (methods run: r²SCAN+SOC) used 2.8 vCPU-hours.", "A calculation may also rest on runs that weren't added for it."]}}